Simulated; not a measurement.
{"material": "Fm-3m PrH₂(110) on P4/nmm SnO(001)", "family": "metals on semiconductors and insulators", "design": {"substrate": "SnO", "film": "PrH2", "fit": 1}, "method": "One abrupt interface between two stoichiometric slabs in vacuum, at 0 K, with the film strained to the substrate. Indices are on the axes of each space group's standard setting. Each crystal was relaxed beforehand in r²SCAN+rVV10 in VASP. The learned potential PET-MAD ranked its faces and endings, and with D3 chose the arrangement, and but for magnetic metals and some other magnets set the film's thinning and inner displacements and each slab's far face, which DFT holds as they are. r²SCAN+rVV10 in our DFT code (PAW, 480 eV, dipole correction) relaxed up to 6 Å on each side of the interface, and the same atoms of each slab alone, for up to three pairs of endings. The values are those of the pair with the highest work of separation less the cost of its two cuts, which is the potential's less what the bare slabs gain in DFT. Band edges are those of the unstrained bulk crystals in HSE06, plus any spin–orbit shift from r²SCAN in VASP, lined up by the atoms' potentials in each slab's middle, and followed to the interface along any field there.", "check_against_measurements": {"summary": "The barriers were compared with published measurements on 249 pairs, whatever face was measured and with a pair's two barriers related by its measured gap, and were 0.45 eV off for electrons and 0.53 for holes (root mean square), with the largest misses on wide gaps. Their differences between two substrates under one metal beat predicting none, though for electrons only narrowly without the gaps of over 5 eV, but those between two metals on one substrate didn't: they were 0.44 eV off against 0.38, though 70% of those measured at 0.2 eV or more had the right sign. The works were compared with those of 62 pairs, mostly from liquid drops on ceramics or glass and then raised by 28% (the median by which the solid metals' calculated surface energies exceed their liquids' measured surface tensions), and were 0.76 J/m² too high on average, most of all on nitrides, SiC and diamond, and their differences were worse than predicting none (1.04 against 0.54 J/m²). The dipole is unchecked. Where two metals' barriers were calculated to differ by 0.65 eV or more, the measured difference was typically a third of that, so a ranking of metals is the calculation's, and may not hold in real contacts. The 25 electron barriers that were calculated at 0.6 eV or less, with 1.5 eV or more for holes, were 0.5 eV too low on average. About a fifth of the library was added after this comparison: most of its magnets, ordered alloys and semimetals, every crystal of over 24 atoms, and those with Pr, Nd or a noble gas. Eleven electron barriers with those metals, seven of them Cr's, were then 0.77 eV off, or 0.43 without Cr on BN, which was 2.2 eV too low. Three more were stopped unfinished.", "properties": {"electron barrier": {"bar": "missed, with an error in a change of substrate of 0.63 eV, against a bar of 0.40 and 1.31 for predicting no change", "least_change_taken_as_resolved": "0.65 eV"}, "hole barrier": {"bar": "missed, with an error in a change of substrate of 0.80 eV, against a bar of 0.40 and 1.71 for predicting no change", "least_change_taken_as_resolved": "0.8 eV"}}, "failed": {"a barrier's change between two metals on one substrate": "an error of 0.44 eV, against a bar of 0.40 and 0.38 for predicting no change", "work of separation": "an error in a change of 1.04 J/m², against a bar of 0.45 and 0.54 for predicting no change"}}, "known_limit": "Against measurements of liquid metals on crystals with a gap, this method's works of separation did worse than predicting no change. They are those of ideal, clean faces, and can be many times the measured ones, above all on diamond, SiC and nitrides.", "warnings": ["The 4f electrons of Pr are held in the core, as for a trivalent atom, by pslibrary's PAW files with an added f projector that was set by agreement with VASP.", "Nothing tests how far the two crystals would react in time, or whether this interface could be grown. Other faces, endings or oxygen contents can give very different values."], "caution": "Some of these results are doubtful; see the notes after them.", "substrate": {"formula": "SnO", "space_group": "P4/nmm", "lattice_lengths_A": [3.797, 3.797, 4.771], "face": "(001)", "cells_in_the_ending": 1, "outer_planes_before_relaxing": "Sn, O₂ at 1.2 Å, Sn at 2.3 Å", "on_the_relaxed_bare_face": "each element's outermost atom lies at a depth of 0.0 Å for Sn and 1.2 Å for O", "hse06_gap_eV": 0.24, "r2scan_rvv10_gap_without_spin_orbit_coupling_eV": -0.01, "spin_orbit_coupling_included": true, "bare_ionisation_energy_eV": 4.37, "bare_electron_affinity_eV": 4.13}, "film": {"formula": "PrH2", "space_group": "Fm-3m", "lattice_lengths_A": [5.542, 5.542, 5.542], "face": "(110)", "cells_in_the_ending": 1, "outer_planes_before_relaxing": "PrH₂, PrH₂ at 2.0 Å", "on_the_relaxed_bare_face": "each element's outermost atom lies at a depth of 0.0 Å for H and 0.2 Å for Pr", "note": "The lattice lengths are the unstrained crystal's, and the bare levels the strained film's.", "bare_work_function_eV": 1.89}, "fit": "2 cells of PrH₂(110) on 3 of SnO(001), with [1-10] along [100], in 43.3 Å² and 96 atoms; the film is strained by +2.8% and −3.1% in the plane and −0.6% along its normal", "values": {"electron_barrier_eV": -0.34, "hole_barrier_eV": 0.58, "work_of_separation_J_per_m2": 0.69, "shortest_distance_across_A": 3.3, "interface_dipole_eV": -1.9}, "standard_errors": {"electron_barrier_eV": 0.34, "hole_barrier_eV": 0.34, "interface_dipole_eV": 0.34}, "definitions": {"electron_barrier_eV": "The substrate's conduction edge less the Fermi level.", "hole_barrier_eV": "The Fermi level less the substrate's valence edge.", "work_of_separation_J_per_m2": "The energy to part the interface into two relaxed slabs, with the film still strained.", "shortest_distance_across_A": "The shortest distance between an atom of the substrate and one of the film.", "interface_dipole_eV": "How far joining raises the film's levels against the substrate's, from where a common vacuum level puts them.", "standard_errors": "Rough allowances for tied endings, a field in a slab, charge in r²SCAN's bands or a semimetal's gap on the k-mesh. They aren't statistical, and leave out the method's own error."}, "search": ["the learned potential PET-MAD, with D3's dispersion, relaxed 32 placings, and has a work of separation of 0.90 J/m² for this one", "SnO ends, before relaxing and in one cell of its face, in Sn, O₂ at 1.2 Å, Sn at 2.3 Å", "PrH₂ ends, before relaxing and in one cell of its face, in PrH₂, PrH₂ at 2.0 Å", "the potential has no spin, and was given La in place of Pr"], "other_endings": [], "bonding": "shortest distance across 3.30 Å (Pr–Sn, the film's atom first); contacts within 1.17 times their covalent radii and 0.7 Å of both atoms' shortest: Pr–Sn 6.9 per nm² at 3.30–3.58 Å", "structure": {"cell_A": [[3.797, 0.0, 0.0], [0.0, 11.392, 0.0], [0.0, 0.0, 48.0]], "symbols": "Sn O O Sn Sn O O Sn Sn O O Sn Sn O O Sn Sn O O Sn Sn O O Sn Sn O O Sn Sn O O Sn Sn O O Sn Sn O O Sn Sn O O Sn Sn O O Sn Sn O O Sn Sn O O Sn Sn O O Sn Pr H H Pr H H Pr H H Pr H H Pr H H Pr H H Pr H H Pr H H Pr H H Pr H H Pr H H Pr H H", "substrate_atoms": 60, "positions_from_the_learned_potential_A": [[3.79, 1.9, 6.6], [3.79, 0.0, 7.76], [1.89, 1.9, 7.76], [1.89, 0.0, 8.92], [0.0, 1.9, 11.51], [0.0, 0.0, 12.66], [1.9, 1.9, 12.66], [1.9, 0.0, 13.81], [0.0, 1.9, 16.28], [0.0, 0.0, 17.43], [1.9, 1.9, 17.43], [1.9, 0.0, 18.58], [0.0, 1.9, 21.05], [0.0, 0.0, 22.2], [1.9, 1.9, 22.2], [1.9, 0.0, 23.35], [0.01, 1.86, 25.93], [0.01, 11.36, 27.1], [1.9, 1.85, 27.14], [1.9, 11.31, 28.2], [3.79, 5.7, 6.6], [3.79, 3.8, 7.76], [1.89, 5.7, 7.76], [1.89, 3.8, 8.92], [0.0, 5.7, 11.51], [0.0, 3.8, 12.66], [1.9, 5.7, 12.66], [1.9, 3.8, 13.81], [0.0, 5.7, 16.28], [0.0, 3.8, 17.43], [1.9, 5.7, 17.43], [1.9, 3.8, 18.58], [0.0, 5.7, 21.05], [0.0, 3.8, 22.2], [1.9, 5.7, 22.2], [1.9, 3.8, 23.35], [0.01, 5.72, 25.93], [0.01, 3.79, 27.09], [1.91, 5.72, 27.13], [1.91, 3.79, 28.19], [3.79, 9.5, 6.6], [3.79, 7.6, 7.76], [1.89, 9.5, 7.76], [1.89, 7.6, 8.92], [0.0, 9.49, 11.51], [0.0, 7.59, 12.66], [1.9, 9.49, 12.66], [1.9, 7.59, 13.81], [0.0, 9.49, 16.28], [0.0, 7.59, 17.43], [1.9, 9.49, 17.43], [1.9, 7.59, 18.58], [0.0, 9.49, 21.05], [0.0, 7.59, 22.2], [1.9, 9.49, 22.2], [1.9, 7.59, 23.35], [0.01, 9.48, 25.83], [0.01, 7.62, 27.09], [1.9, 9.49, 26.98], [1.91, 7.66, 28.2], [0.04, 6.64, 41.15], [1.93, 5.25, 41.4], [1.93, 8.03, 41.39], [1.93, 9.49, 39.37], [0.03, 8.04, 39.33], [0.03, 5.24, 39.33], [0.04, 6.64, 37.33], [1.93, 5.15, 37.34], [1.93, 8.13, 37.34], [1.93, 9.49, 35.33], [0.03, 8.02, 35.33], [0.03, 5.28, 35.33], [0.03, 6.68, 33.32], [1.93, 5.23, 33.36], [1.92, 8.16, 33.25], [1.93, 9.49, 31.24], [0.03, 8.15, 31.44], [0.03, 5.19, 31.4], [0.04, 0.95, 41.15], [1.93, 10.95, 41.4], [1.93, 2.33, 41.39], [1.93, 3.79, 39.37], [0.03, 2.34, 39.33], [0.03, 10.94, 39.33], [0.04, 0.94, 37.33], [1.93, 10.85, 37.34], [1.93, 2.43, 37.34], [1.93, 3.79, 35.35], [0.03, 2.31, 35.33], [0.03, 10.95, 35.33], [0.03, 0.91, 33.32], [1.93, 10.82, 33.25], [1.92, 2.36, 33.37], [1.93, 3.79, 31.53], [0.03, 2.39, 31.4], [0.03, 10.83, 31.45]], "relaxed_positions_A": [[3.79, 1.9, 6.6], [3.79, 0.0, 7.76], [1.89, 1.9, 7.76], [1.89, 0.0, 8.92], [0.0, 1.9, 11.51], [0.0, 0.0, 12.66], [1.9, 1.9, 12.66], [1.9, 0.0, 13.81], [0.0, 1.9, 16.28], [0.0, 0.0, 17.43], [1.9, 1.9, 17.43], [1.9, 0.0, 18.58], [0.0, 1.9, 21.05], [0.0, 0.0, 22.2], [1.9, 1.9, 22.2], [1.9, 0.0, 23.35], [0.01, 1.86, 25.92], [0.01, 11.37, 27.08], [1.9, 1.87, 27.12], [1.9, 11.31, 28.22], [3.79, 5.7, 6.6], [3.79, 3.8, 7.76], [1.89, 5.7, 7.76], [1.89, 3.8, 8.92], [0.0, 5.7, 11.51], [0.0, 3.8, 12.66], [1.9, 5.7, 12.66], [1.9, 3.8, 13.81], [0.0, 5.7, 16.28], [0.0, 3.8, 17.43], [1.9, 5.7, 17.43], [1.9, 3.8, 18.58], [0.0, 5.7, 21.05], [0.0, 3.8, 22.2], [1.9, 5.7, 22.2], [1.9, 3.8, 23.35], [0.01, 5.73, 25.92], [0.01, 3.79, 27.05], [1.9, 5.72, 27.13], [1.91, 3.79, 28.17], [3.79, 9.5, 6.6], [3.79, 7.6, 7.76], [1.89, 9.5, 7.76], [1.89, 7.6, 8.92], [0.0, 9.49, 11.51], [0.0, 7.59, 12.66], [1.9, 9.49, 12.66], [1.9, 7.59, 13.81], [0.0, 9.49, 16.28], [0.0, 7.59, 17.43], [1.9, 9.49, 17.43], [1.9, 7.59, 18.58], [0.0, 9.49, 21.05], [0.0, 7.59, 22.2], [1.9, 9.49, 22.2], [1.9, 7.59, 23.35], [0.01, 9.49, 25.85], [0.01, 7.61, 27.08], [1.9, 9.49, 26.97], [1.91, 7.67, 28.22], [0.03, 6.65, 40.94], [1.93, 5.25, 41.19], [1.93, 8.03, 41.19], [1.93, 9.49, 39.17], [0.03, 8.04, 39.13], [0.02, 5.25, 39.13], [0.03, 6.64, 37.12], [1.93, 5.15, 37.14], [1.92, 8.13, 37.13], [1.93, 9.49, 35.21], [0.03, 8.04, 35.21], [0.03, 5.25, 35.21], [0.03, 6.67, 33.23], [1.93, 5.24, 33.26], [1.92, 8.1, 33.2], [1.92, 9.49, 31.3], [0.02, 8.12, 31.36], [0.03, 5.18, 31.37], [0.03, 0.95, 40.94], [1.93, 10.95, 41.19], [1.93, 2.33, 41.19], [1.93, 3.79, 39.17], [0.03, 2.34, 39.13], [0.02, 10.94, 39.13], [0.03, 0.95, 37.12], [1.93, 10.85, 37.14], [1.92, 2.43, 37.13], [1.93, 3.79, 35.22], [0.03, 2.34, 35.21], [0.03, 10.94, 35.21], [0.03, 0.92, 33.23], [1.92, 10.88, 33.2], [1.93, 2.35, 33.26], [1.92, 3.79, 31.47], [0.03, 2.41, 31.37], [0.02, 10.86, 31.36]], "largest_force_eV_per_A": 0.037}, "notes_on_the_results": {"warnings": ["r²SCAN all but closes SnO's gap, so its edges are less sure.", "The Fermi level has reached r²SCAN's own conduction band, whose carriers hold it back, so the barriers are less sure. The edges are read just behind the relaxed atoms.", "A negative barrier's size isn't reliable, since the edges were corrected after the charge had settled, and the k-mesh misses the band's extremum. It means that there is little or no barrier, and that the other is about the gap."]}, "run_times": ["structure search with the learned potential PET-MAD and D3 (96 atoms): 200 s on 16 vCPUs (AMD EPYC).", "r²SCAN+rVV10 potentials and edges of a bulk crystal in our DFT code (4 atoms): 7 s on 16 vCPUs (Intel Xeon).", "HSE06 band edges of a bulk crystal in our DFT code (4 atoms): 8 s on 16 vCPUs (AMD EPYC).", "r²SCAN+rVV10 relaxation of a slab in our DFT code, 3 runs (36 to 96 atoms): 29 to 287 s each on 16 vCPUs (AMD EPYC, Intel Xeon).", "r²SCAN+rVV10 single point of a slab in our DFT code, 3 runs (36 to 96 atoms): 70 to 264 s each on 16 vCPUs (AMD EPYC, Intel Xeon)."]}